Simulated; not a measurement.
{"formula": "SrLa2Si2", "space_group": "P4/mbm", "property": "plasma frequency and Fermi velocity", "method": {"name": "r²SCAN", "program": "The DFT code and BoltzTraP2 26.3.1", "known_error": "In our tests on 28 metals, its plasma frequencies missed the measured ones by 13% in the median and were mostly too high, most of all in the magnets Fe and FeSn, at 1.7 and 2.6 times the measured."}, "notes": ["BoltzTraP2 interpolated the bands from 84 irreducible k-points. The sums over the Fermi surface are at 300 K, without spin–orbit coupling. The plasma frequency is Drude's, unscreened. All electrons are taken to have one mean free path λ, which isn't calculated. Correlations that make electrons heavier are left out."], "values": {"plasma_frequency_eV": 1.92, "rms_fermi_velocity_1e5_m_per_s": 3.43, "resistivity_times_mean_free_path_1e-16_ohm_m2": 48.4, "lowest_plasma_frequency_eV": 1.91, "highest_plasma_frequency_eV": 1.93, "resistivity_times_mean_free_path_along_best_axis_1e-16_ohm_m2": 47.8, "resistivity_times_mean_free_path_along_worst_axis_1e-16_ohm_m2": 48.7}, "structure": {"cell": {"a": 8, "c": 4.555}, "sites": [["Sr", "2a", 0, 0, 0], ["La", "4h", 0.176, 0.676, 0.5], ["Si", "4g", 0.3934, 0.8934, 0]], "relaxed_in": "r²SCAN", "starting_structure": "a guess, made by putting other elements into another crystal's structure, and relaxing or resizing it with learned potentials"}, "ground_state": {"method": "r²SCAN", "program": "dft", "energy_above_hull_meV_per_atom": 18, "magnetic_order": "none"}, "notes_on_the_results": {"notes": ["The plasma frequency is 1.91 eV in the ab plane and 1.93 along c, with a root mean square of 1.92. On their own k-mesh, these sums have 0.35 states per eV and atom at the Fermi level.", "The resistivity times λ is 48.7 × 10⁻¹⁶ Ω m² in the ab plane and 47.8 along c, with a harmonic mean of 48.4."]}, "run_times": {"this_property": ["r²SCAN single point with band energies (10 atoms, 160 k-points, bands at 36 k-points): 20 s on 4 vCPUs (AMD EPYC).", "r²SCAN single point with band energies, 2 runs (10 atoms, 160 k-points): 13 s (bands at 84 k-points) and 21 s (bands at 320 k-points) on 16 vCPUs (AMD EPYC).", "BoltzTraP2, band interpolation and Boltzmann transport, 2 runs (10 atoms, 8 bands): 3 s (36 irreducible k-points) and 3 s (84 irreducible k-points) on 4 vCPUs (AMD EPYC).", "Together these used 11 vCPU-minutes."]}}